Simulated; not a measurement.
{"material": "amorphous Si₄₄Al₄₀Ta₁₆ oxide", "family": "silicate, aluminate and oxynitride glasses", "design": {"Al": 40, "Mg": 0, "Sr": 0, "La": 0, "Y": 0, "Sc": 0, "Ta": 16, "Ti": 0, "nitrogen": 0}, "nominal_atomic_percent": {"Si": 15.28, "Al": 13.89, "Ta": 5.56, "O": 65.28}, "method": "One small cell of this glass, which a learned potential quenched from the melt. r²SCAN in the DFT code relaxed the atoms without spin, in a cell whose volume the potential had set, and HSE06 was run on the result. A gap lies between a cell's highest filled and lowest empty levels at Γ, so tail and defect states count. The formation energy is from the elements' crystals and O₂ and N₂ molecules, with no correction. The quench is many orders of magnitude faster than any real melt's, and the glass has no hydrogen or pores, so a deposited film may be denser or lighter. This composition may crystallise or unmix when it is really melted.", "check_against_measurements": "None of these values has been checked against measurements.", "atoms_in_the_cell": {"Al": 12, "O": 54, "Si": 13, "Ta": 4}, "shows_crystalline_order": false, "formation_energy_ev_per_atom": -2.984, "r2scan_gap_ev": 3.58, "hse06_gap_ev": 4.769, "relaxation": {"converged": true, "steps": 6, "energy_change_ev": -0.126, "largest_force_left_ev_per_angstrom": 0.038}, "structure_from_the_learned_potential": {"cubic_cell_side_angstrom": 10.582, "positions_angstrom": {"Al": [[3.561, 7.866, 2.022], [0.636, 7.993, 6.709], [7.43, 5.553, 8.07], [4.121, 2.374, 4.091], [1.048, 6.444, 1.479], [1.242, 1.252, 2.821], [1.214, 7.934, 9.966], [9.347, 5.426, 10.475], [1.858, 4.123, 6.127], [6.031, 8.586, 7.843], [2.906, 9.327, 7.738], [7.717, 8.093, 9.921]], "O": [[7.752, 0.924, 2.639], [2.459, 2.533, 3.12], [7.855, 2.656, 1.008], [9.456, 0.691, 0.546], [8.408, 0.383, 5.224], [4.054, 4.249, 3.561], [6.753, 3.996, 8.459], [1.784, 0.146, 4.059], [2.321, 7.479, 0.751], [4.622, 6.587, 2.582], [5.682, 0.445, 0.059], [4.503, 9.105, 1.302], [1.604, 8.075, 8.249], [6.305, 9.935, 6.627], [6.637, 4.891, 3.253], [8.41, 5.269, 6.737], [2.674, 5.603, 6.697], [1.849, 2.923, 7.657], [4.484, 2.495, 8.065], [1.473, 0.649, 1.223], [4.262, 8.143, 7.326], [5.049, 2.068, 2.523], [2.927, 0.453, 7.217], [4.101, 9.633, 4.987], [10.186, 1.991, 2.707], [6.491, 9.745, 4.057], [8.399, 8.35, 0.876], [9.814, 4.02, 9.417], [5.24, 1.365, 5.051], [8.833, 5.116, 1.554], [9.212, 1.417, 7.687], [0.646, 1.489, 9.443], [2.586, 8.264, 3.396], [9.074, 9.386, 3.241], [8.118, 6.368, 9.531], [9.979, 9.267, 6.779], [7.854, 9.068, 8.383], [5.089, 5.931, 5.218], [0.407, 9.446, 10.131], [1.549, 4.598, 4.485], [10.562, 6.568, 6.021], [9.164, 4.918, 4.267], [4.477, 5.109, 8.511], [3.668, 9.671, 9.35], [8.035, 7.044, 3.15], [3.208, 2.794, 5.715], [5.208, 3.287, 10.461], [1.976, 8.832, 5.96], [0.021, 3.971, 6.5], [10.503, 7.392, 2.366], [0.234, 6.44, 10.433], [1.858, 4.977, 1.919], [6.316, 6.834, 7.548], [5.951, 8.546, 9.711]], "Si": [[4.841, 9.596, 10.423], [9.042, 8.033, 2.329], [2.548, 9.389, 4.524], [5.239, 3.703, 8.866], [7.943, 10.371, 3.785], [9.684, 5.244, 5.798], [5.167, 5.517, 3.615], [8.202, 5.428, 3.033], [3.199, 2.013, 7.194], [0.418, 0.367, 0.064], [8.949, 1.641, 1.749], [2.367, 4.192, 3.2], [5.49, 10.377, 5.193]], "Ta": [[8.544, 10.338, 7.015], [4.383, 6.254, 6.958], [10.491, 2.756, 8.266], [6.034, 2.027, 1.014]]}}, "structure_relaxed_by_dft": {"cubic_cell_side_angstrom": 10.582, "positions_angstrom": {"Al": [[3.574, 7.885, 2.026], [0.65, 7.988, 6.699], [7.417, 5.56, 8.071], [4.125, 2.365, 4.085], [1.074, 6.443, 1.48], [1.254, 1.248, 2.809], [1.232, 7.932, 9.97], [9.348, 5.434, 10.476], [1.836, 4.119, 6.099], [6.053, 8.573, 7.84], [2.9, 9.341, 7.755], [7.726, 8.101, 9.932]], "O": [[7.761, 0.907, 2.677], [2.477, 2.54, 3.099], [7.829, 2.612, 1.019], [9.448, 0.661, 0.569], [8.434, 0.318, 5.244], [4.068, 4.243, 3.585], [6.738, 4.006, 8.494], [1.836, 0.18, 4.066], [2.329, 7.501, 0.758], [4.622, 6.586, 2.589], [5.673, 0.469, 0.032], [4.527, 9.129, 1.322], [1.613, 8.059, 8.242], [6.314, 9.945, 6.639], [6.643, 4.891, 3.258], [8.396, 5.24, 6.742], [2.676, 5.608, 6.637], [1.842, 2.956, 7.69], [4.476, 2.502, 8.066], [1.475, 0.6, 1.221], [4.27, 8.173, 7.35], [5.055, 2.066, 2.512], [2.898, 0.473, 7.246], [4.125, 9.597, 4.998], [10.2, 1.989, 2.693], [6.499, 9.719, 4.059], [8.444, 8.345, 0.867], [9.802, 4.007, 9.402], [5.229, 1.351, 5.041], [8.837, 5.107, 1.551], [9.178, 1.442, 7.695], [0.602, 1.484, 9.451], [2.581, 8.283, 3.386], [9.103, 9.364, 3.244], [8.127, 6.371, 9.524], [10.004, 9.302, 6.827], [7.865, 9.056, 8.371], [5.098, 5.952, 5.217], [0.4, 9.438, 10.098], [1.546, 4.598, 4.459], [10.526, 6.582, 6.024], [9.167, 4.941, 4.26], [4.449, 5.116, 8.458], [3.624, 9.672, 9.386], [8.023, 7.043, 3.125], [3.178, 2.787, 5.722], [5.154, 3.317, 10.455], [1.973, 8.85, 5.954], [0.017, 3.97, 6.484], [10.517, 7.365, 2.368], [0.244, 6.431, 10.436], [1.903, 4.983, 1.904], [6.307, 6.83, 7.544], [5.947, 8.566, 9.707]], "Si": [[4.831, 9.604, 10.432], [9.063, 8.015, 2.328], [2.566, 9.401, 4.521], [5.211, 3.726, 8.855], [7.957, 10.332, 3.788], [9.661, 5.237, 5.798], [5.173, 5.52, 3.614], [8.204, 5.435, 3.026], [3.182, 2.026, 7.207], [0.399, 0.341, 0.079], [8.939, 1.619, 1.769], [2.378, 4.19, 3.187], [5.505, 10.362, 5.184]], "Ta": [[8.557, 10.346, 7.039], [4.355, 6.288, 6.93], [10.499, 2.749, 8.27], [5.995, 2.052, 0.982]]}}, "run_times": ["a learned potential's quench at 7 K/ps in LAMMPS, 4 melts to a run, 4 runs (400 to 401 atoms): 3,946 to 4,149 s each on 4 vCPUs (AMD EPYC).", "a learned potential's quench of 6 small cells in LAMMPS (81 atoms): 197 s on 4 vCPUs (AMD EPYC).", "r²SCAN relaxation, 6 runs (81 to 83 atoms): 35 to 83 s each on 16 vCPUs (AMD EPYC, Intel Xeon).", "r²SCAN single point, 6 runs (81 to 83 atoms): 5 to 13 s each on 16 vCPUs (AMD EPYC, Intel Xeon).", "HSE06 single point, 6 runs (81 to 83 atoms): 11 to 28 s each on 16 vCPUs (AMD EPYC)."]}